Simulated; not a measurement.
{"formula": "Cs4EuMg3F12", "space_group": "R-3m", "property": "magnetic ground state among collinear orders", "method": {"name": "r²SCAN", "program": "dft", "known_error": "On compounds whose moments are Eu's in our tests, it told rightly whether a magnet has a net moment or is an antiferromagnet in 40 of 65, gave a net moment to 25 of the 51 antiferromagnets, and gave moments to all 6 that have no magnetic order. Its competing phases and elements may have used any of our builds. Put on one zero, their energies agreed within 0.13 meV per atom in nine of ten, but about one magnetic run in fifty ended in another state."}, "notes": ["The moments are spins alone, and a site's is that within a sphere whose radius is about 0.4 of its atom's shortest bond.", "r²SCAN can make the volume of a compound of divalent Eu 5% too small.", "r²SCAN puts europium's filled 4f states too high, so the real gap may be much wider than r²SCAN's."], "caution": "Some of these results are doubtful; see the notes after them.", "structure": {"cell": {"a": 6.328, "c": 30.475}, "sites": [["Cs", "6c", 0, 0, 0.1321], ["Cs", "6c", 0, 0, 0.2822], ["Eu", "3a", 0, 0, 0], ["Mg", "3b", 0, 0, 0.5], ["Mg", "6c", 0, 0, 0.4113], ["F", "18h", 0.1371, 0.8629, 0.4575], ["F", "18h", 0.1522, 0.8478, 0.622]], "relaxed_in": "r²SCAN", "starting_structure": "a guess, made by putting other elements into another crystal's structure, and relaxing or resizing it with learned potentials"}, "values": {"magnetic_order": "ferromagnetic", "kind_of_order_is_decided_in_this_method": false, "net_moment_μB_per_formula_unit": 7.0, "magnetisation_T": 0.23, "site_moments_μB": {"Eu": 6.74}, "list_of_orders": [{"order": "parallel spins", "energy_meV_per_magnetic_atom": 0}, {"order": "spins opposed in none of the Eu–Eu pairs at 6.33 Å and all at 10.80 Å", "energy_meV_per_magnetic_atom": 0.0}, {"order": "spins opposed in 2/3 of the Eu–Eu pairs at 6.33 Å and 2/3 at 10.80 Å", "energy_meV_per_magnetic_atom": 0.1}, {"order": "spins opposed in 2/3 of the Eu–Eu pairs at 6.33 Å and 1/3 at 10.80 Å", "energy_meV_per_magnetic_atom": 0.1}]}, "ground_state": {"method": "r²SCAN", "program": "dft", "energy_above_hull_meV_per_atom": 0}, "notes_on_the_results": {"notes": ["By their coarse meshes of k-points, the list's energies can be several meV off.", "The lowest orders that were compared lie within 1 meV per magnetic atom of each other, so in this method the crystal would order only below about 10 K, if at all, unless other pairs of spins couple more strongly.", "The magnetic order is undecided, since the lowest states are too close to rank with confidence. One of them has opposed spins and no net moment, and the values are for another.", "This is the lowest state found from four collinear starts. The list's distances and energies, per Eu, are from rougher runs with fewer k-points, on the structure relaxed from parallel spins. With the full k-points, and relaxed only where that promised a gain, the best other state lies within 0.1 meV per Eu of it. The gap depends on the order: in r²SCAN and on the same k-points, another state, with opposed spins and no net moment, has a gap that is 0.05 eV wider."]}}